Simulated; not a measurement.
{"material": "Pm-3m LaPd₃(111) on Pnnm FeP₂(001)", "family": "metals on semiconductors and insulators", "design": {"substrate": "FeP2", "film": "LaPd3", "fit": 1}, "method": "One abrupt interface between two stoichiometric slabs in vacuum, at 0 K, with the film strained to the substrate. Indices are on the axes of each space group's standard setting. Each crystal was relaxed beforehand in r²SCAN+rVV10 in VASP. The learned potential PET-MAD ranked its faces and endings, and with D3 chose the arrangement, and but for magnetic metals and some other magnets set the film's thinning and inner displacements and each slab's far face, which DFT holds as they are. r²SCAN+rVV10 in our DFT code (PAW, 480 eV, dipole correction) relaxed up to 6 Å on each side of the interface, and the same atoms of each slab alone, for up to three pairs of endings. The values are those of the pair with the highest work of separation less the cost of its two cuts, which is the potential's less what the bare slabs gain in DFT. Band edges are those of the unstrained bulk crystals in HSE06, plus any spin–orbit shift from r²SCAN in VASP, lined up by the atoms' potentials in each slab's middle, and followed to the interface along any field there.", "check_against_measurements": {"summary": "The barriers were compared with published measurements on 249 pairs, whatever face was measured and with a pair's two barriers related by its measured gap, and were 0.45 eV off for electrons and 0.53 for holes (root mean square), with the largest misses on wide gaps. Their differences between two substrates under one metal beat predicting none, though for electrons only narrowly without the gaps of over 5 eV, but those between two metals on one substrate didn't: they were 0.44 eV off against 0.38, though 70% of those measured at 0.2 eV or more had the right sign. The works were compared with those of 62 pairs, mostly from liquid drops on ceramics or glass and then raised by 28% (the median by which the solid metals' calculated surface energies exceed their liquids' measured surface tensions), and were 0.76 J/m² too high on average, most of all on nitrides, SiC and diamond, and their differences were worse than predicting none (1.04 against 0.54 J/m²). The dipole is unchecked. Where two metals' barriers were calculated to differ by 0.65 eV or more, the measured difference was typically a third of that, so a ranking of metals is the calculation's, and may not hold in real contacts. The 25 electron barriers that were calculated at 0.6 eV or less, with 1.5 eV or more for holes, were 0.5 eV too low on average. About a fifth of the library was added after this comparison: most of its magnets, ordered alloys and semimetals, every crystal of over 24 atoms, and those with Pr, Nd or a noble gas. Eleven electron barriers with those metals, seven of them Cr's, were then 0.77 eV off, or 0.43 without Cr on BN, which was 2.2 eV too low. Three more were stopped unfinished.", "properties": {"electron barrier": {"bar": "missed, with an error in a change of substrate of 0.63 eV, against a bar of 0.40 and 1.31 for predicting no change", "least_change_taken_as_resolved": "0.65 eV"}, "hole barrier": {"bar": "missed, with an error in a change of substrate of 0.80 eV, against a bar of 0.40 and 1.71 for predicting no change", "least_change_taken_as_resolved": "0.8 eV"}}, "failed": {"a barrier's change between two metals on one substrate": "an error of 0.44 eV, against a bar of 0.40 and 0.38 for predicting no change", "work of separation": "an error in a change of 1.04 J/m², against a bar of 0.45 and 0.54 for predicting no change"}}, "known_limit": "Against measurements of liquid metals on crystals with a gap, this method's works of separation did worse than predicting no change. They are those of ideal, clean faces, and can be many times the measured ones, above all on diamond, SiC and nitrides.", "warnings": ["Nothing tests how far the two crystals would react in time, or whether this interface could be grown. Other faces, endings or oxygen contents can give very different values."], "caution": "Some of these results are doubtful; see the notes after them.", "substrate": {"formula": "FeP2", "space_group": "Pnnm", "lattice_lengths_A": [4.918, 5.621, 2.711], "face": "(001)", "cells_in_the_ending": 1, "outer_planes_before_relaxing": "FeP₂, FeP₂ at 1.4 Å, FeP₂ at 2.7 Å", "on_the_relaxed_bare_face": "each element's outermost atom lies at a depth of 0.0 Å for P and 0.0 Å for Fe", "hse06_gap_eV": 1.61, "r2scan_rvv10_gap_without_spin_orbit_coupling_eV": 0.68, "spin_orbit_coupling_included": false, "bare_ionisation_energy_eV": 5.74, "bare_electron_affinity_eV": 4.13}, "film": {"formula": "LaPd3", "space_group": "Pm-3m", "lattice_lengths_A": [4.184, 4.184, 4.184], "face": "(111)", "cells_in_the_ending": 1, "outer_planes_before_relaxing": "LaPd₃, LaPd₃ at 2.4 Å", "on_the_relaxed_bare_face": "each element's outermost atom lies at a depth of 0.0 Å for La and 0.5 Å for Pd", "note": "The lattice lengths are the unstrained crystal's, and the bare levels the strained film's.", "bare_work_function_eV": 3.29}, "fit": "2 cells of LaPd₃(111) on 2 of FeP₂(001), with [10-1] along [010], in 55.3 Å² and 142 atoms; the film is strained by −4.0% and −5.0% in the plane and +4.4% along its normal", "values": {"electron_barrier_eV": 0.7, "hole_barrier_eV": 0.92, "work_of_separation_J_per_m2": 2.93, "shortest_distance_across_A": 2.39, "interface_dipole_eV": -1.54}, "standard_errors": {}, "definitions": {"electron_barrier_eV": "The substrate's conduction edge less the Fermi level.", "hole_barrier_eV": "The Fermi level less the substrate's valence edge.", "work_of_separation_J_per_m2": "The energy to part the interface into two relaxed slabs, with the film still strained.", "shortest_distance_across_A": "The shortest distance between an atom of the substrate and one of the film.", "interface_dipole_eV": "How far joining raises the film's levels against the substrate's, from where a common vacuum level puts them."}, "search": ["the learned potential PET-MAD, with D3's dispersion, relaxed 32 placings, and has a work of separation of 2.90 J/m² for this one", "FeP₂ ends, before relaxing and in one cell of its face, in FeP₂, FeP₂ at 1.4 Å, FeP₂ at 2.7 Å", "LaPd₃ ends, before relaxing and in one cell of its face, in LaPd₃, LaPd₃ at 2.4 Å"], "other_endings": [], "bonding": "shortest distance across 2.39 Å (Pd–P, the film's atom first); contacts within 1.17 times their covalent radii and 0.7 Å of both atoms' shortest: Pd–P 10.9 per nm² at 2.39–2.53 Å, Pd–Fe 12.7 per nm² at 2.63–2.85 Å, La–P 7.2 per nm² at 2.95–3.28 Å, La–Fe 5.4 per nm² at 3.09–3.52 Å", "structure": {"cell_A": [[0.0, 5.621, 0.0], [-9.836, 0.0, 0.0], [0.0, 0.0, 48.0]], "symbols": "Fe P P Fe P P Fe P P Fe P P Fe P P Fe P P Fe P P Fe P P Fe P P Fe P P Fe P P Fe P P Fe P P Fe P P Fe P P Fe P P Fe P P Fe P P Fe P P Fe P P Fe P P Fe P P Fe P P Fe P P Fe P P Fe P P Fe P P Fe P P Fe P P Fe P P Fe P P Fe P P Fe P P Fe P P La Pd Pd Pd La Pd Pd Pd La Pd Pd Pd La Pd Pd Pd La Pd Pd Pd La Pd Pd Pd La Pd Pd Pd La Pd Pd Pd La Pd Pd Pd La Pd Pd Pd", "substrate_atoms": 102, "positions_from_the_learned_potential_A": [[-4.92, 0.0, 7.02], [-0.79, 3.6, 7.0], [-4.12, 2.02, 7.01], [-2.46, 2.81, 8.23], [-3.29, 4.89, 8.2], [-1.62, 0.74, 8.21], [-4.92, 0.0, 9.63], [-0.84, 3.56, 9.61], [-4.08, 2.07, 9.61], [-2.46, 2.81, 10.95], [-3.3, 4.89, 10.95], [-1.62, 0.73, 10.95], [-4.92, 0.0, 12.29], [-0.84, 3.55, 12.29], [-4.08, 2.08, 12.29], [-2.46, 2.81, 13.65], [-3.3, 4.89, 13.65], [-1.62, 0.73, 13.65], [-4.92, 0.0, 15.0], [-0.84, 3.55, 15.0], [-4.08, 2.08, 15.0], [-2.46, 2.81, 16.36], [-3.3, 4.89, 16.36], [-1.62, 0.73, 16.36], [-4.92, 0.0, 17.71], [-0.84, 3.55, 17.71], [-4.08, 2.08, 17.71], [-2.46, 2.81, 19.07], [-3.3, 4.89, 19.07], [-1.62, 0.73, 19.07], [-4.92, 0.0, 20.43], [-0.84, 3.55, 20.43], [-4.08, 2.08, 20.43], [-2.46, 2.81, 21.78], [-3.3, 4.89, 21.78], [-1.62, 0.73, 21.78], [-4.92, 0.0, 23.14], [-0.84, 3.55, 23.14], [-4.08, 2.08, 23.14], [-2.46, 2.81, 24.47], [-3.3, 4.89, 24.49], [-1.62, 0.73, 24.49], [-4.93, 5.61, 25.8], [-0.82, 3.54, 25.79], [-4.09, 2.08, 25.79], [-2.46, 2.81, 27.16], [-3.29, 4.87, 27.2], [-1.62, 0.75, 27.2], [-4.87, 5.57, 28.47], [-0.79, 3.65, 28.32], [-4.13, 1.97, 28.32], [-9.83, 0.0, 7.02], [-5.71, 3.6, 7.0], [-9.04, 2.02, 7.01], [-7.38, 2.81, 8.23], [-8.21, 4.89, 8.2], [-6.53, 0.74, 8.21], [-9.83, 0.0, 9.63], [-5.76, 3.56, 9.61], [-9.0, 2.07, 9.61], [-7.38, 2.81, 10.95], [-8.22, 4.89, 10.95], [-6.54, 0.73, 10.95], [0.0, 0.0, 12.29], [-5.76, 3.55, 12.29], [-9.0, 2.08, 12.29], [-7.38, 2.81, 13.65], [-8.22, 4.89, 13.65], [-6.54, 0.73, 13.65], [0.0, 0.0, 15.0], [-5.76, 3.55, 15.0], [-9.0, 2.08, 15.0], [-7.38, 2.81, 16.36], [-8.22, 4.89, 16.36], [-6.54, 0.73, 16.36], [0.0, 0.0, 17.71], [-5.76, 3.55, 17.71], [-9.0, 2.08, 17.71], [-7.38, 2.81, 19.07], [-8.22, 4.89, 19.07], [-6.54, 0.73, 19.07], [0.0, 0.0, 20.43], [-5.76, 3.55, 20.43], [-9.0, 2.08, 20.43], [-7.38, 2.81, 21.78], [-8.22, 4.89, 21.78], [-6.54, 0.73, 21.78], [0.0, 0.0, 23.14], [-5.76, 3.55, 23.14], [-9.0, 2.08, 23.14], [-7.38, 2.81, 24.48], [-8.22, 4.89, 24.48], [-6.54, 0.73, 24.48], [-9.82, 0.0, 25.79], [-5.78, 3.55, 25.82], [-8.98, 2.07, 25.82], [-7.38, 2.81, 27.21], [-8.24, 4.91, 27.24], [-6.52, 0.71, 27.24], [-0.05, 0.04, 28.46], [-5.68, 3.52, 28.49], [-9.09, 2.09, 28.53], [-8.8, 2.81, 41.0], [-1.42, 1.39, 40.52], [-8.81, 5.61, 40.52], [-1.41, 4.22, 40.52], [-2.24, 2.8, 38.1], [-9.61, 4.19, 38.16], [-2.27, 5.61, 38.16], [-9.61, 1.42, 38.16], [-0.61, 5.61, 35.63], [-7.98, 1.39, 35.63], [-0.61, 2.8, 35.63], [-7.98, 4.2, 35.63], [-8.74, 2.8, 33.12], [-1.43, 1.42, 33.18], [-8.8, 5.61, 33.08], [-1.43, 4.19, 33.16], [-2.42, 2.77, 30.61], [-0.05, 4.24, 30.7], [-7.39, 2.79, 30.05], [-0.02, 1.33, 30.78], [-3.88, 5.62, 41.0], [-6.33, 4.2, 40.52], [-3.89, 2.8, 40.52], [-6.33, 1.41, 40.52], [-7.16, 5.61, 38.1], [-4.69, 1.38, 38.16], [-7.19, 2.8, 38.16], [-4.7, 4.23, 38.16], [-5.52, 2.8, 35.63], [-3.06, 4.2, 35.63], [-5.52, 5.61, 35.63], [-3.07, 1.39, 35.63], [-3.84, 0.0, 33.12], [-6.37, 4.24, 33.13], [-3.92, 2.81, 33.15], [-6.36, 1.37, 33.06], [-7.36, 5.6, 30.25], [-4.91, 1.41, 30.68], [-2.5, 5.58, 30.1], [-4.93, 4.16, 30.77]], "relaxed_positions_A": [[-4.92, 0.0, 7.02], [-0.79, 3.6, 7.0], [-4.12, 2.02, 7.01], [-2.46, 2.81, 8.23], [-3.29, 4.89, 8.2], [-1.62, 0.74, 8.21], [-4.92, 0.0, 9.63], [-0.84, 3.56, 9.61], [-4.08, 2.07, 9.61], [-2.46, 2.81, 10.95], [-3.3, 4.89, 10.95], [-1.62, 0.73, 10.95], [-4.92, 0.0, 12.29], [-0.84, 3.55, 12.29], [-4.08, 2.08, 12.29], [-2.46, 2.81, 13.65], [-3.3, 4.89, 13.65], [-1.62, 0.73, 13.65], [-4.92, 0.0, 15.0], [-0.84, 3.55, 15.0], [-4.08, 2.08, 15.0], [-2.46, 2.81, 16.36], [-3.3, 4.89, 16.36], [-1.62, 0.73, 16.36], [-4.92, 0.0, 17.71], [-0.84, 3.55, 17.71], [-4.08, 2.08, 17.71], [-2.46, 2.81, 19.07], [-3.3, 4.89, 19.07], [-1.62, 0.73, 19.07], [-4.92, 0.0, 20.43], [-0.84, 3.55, 20.43], [-4.08, 2.08, 20.43], [-2.46, 2.81, 21.78], [-3.3, 4.89, 21.78], [-1.62, 0.73, 21.78], [-4.92, 0.0, 23.14], [-0.84, 3.55, 23.14], [-4.08, 2.08, 23.14], [-2.46, 2.81, 24.5], [-3.3, 4.89, 24.5], [-1.62, 0.73, 24.5], [-4.93, 5.62, 25.84], [-0.83, 3.54, 25.82], [-4.09, 2.07, 25.82], [-2.46, 2.81, 27.21], [-3.29, 4.87, 27.25], [-1.63, 0.74, 27.24], [-4.87, 5.59, 28.52], [-0.79, 3.63, 28.43], [-4.13, 1.99, 28.42], [-9.83, 0.0, 7.02], [-5.71, 3.6, 7.0], [-9.04, 2.02, 7.01], [-7.38, 2.81, 8.23], [-8.21, 4.89, 8.2], [-6.53, 0.74, 8.21], [-9.83, 0.0, 9.63], [-5.76, 3.56, 9.61], [-9.0, 2.07, 9.61], [-7.38, 2.81, 10.95], [-8.22, 4.89, 10.95], [-6.54, 0.73, 10.95], [0.0, 0.0, 12.29], [-5.76, 3.55, 12.29], [-9.0, 2.08, 12.29], [-7.38, 2.81, 13.65], [-8.22, 4.89, 13.65], [-6.54, 0.73, 13.65], [0.0, 0.0, 15.0], [-5.76, 3.55, 15.0], [-9.0, 2.08, 15.0], [-7.38, 2.81, 16.36], [-8.22, 4.89, 16.36], [-6.54, 0.73, 16.36], [0.0, 0.0, 17.71], [-5.76, 3.55, 17.71], [-9.0, 2.08, 17.71], [-7.38, 2.81, 19.07], [-8.22, 4.89, 19.07], [-6.54, 0.73, 19.07], [0.0, 0.0, 20.43], [-5.76, 3.55, 20.43], [-9.0, 2.08, 20.43], [-7.38, 2.81, 21.78], [-8.22, 4.89, 21.78], [-6.54, 0.73, 21.78], [0.0, 0.0, 23.14], [-5.76, 3.55, 23.14], [-9.0, 2.08, 23.14], [-7.38, 2.81, 24.5], [-8.22, 4.89, 24.5], [-6.54, 0.73, 24.5], [-9.83, 0.01, 25.83], [-5.77, 3.55, 25.84], [-8.98, 2.07, 25.84], [-7.38, 2.81, 27.24], [-8.24, 4.9, 27.26], [-6.52, 0.72, 27.28], [-0.05, 0.02, 28.51], [-5.68, 3.54, 28.51], [-9.09, 2.09, 28.57], [-8.8, 2.81, 41.07], [-1.41, 1.39, 40.59], [-8.81, 5.61, 40.59], [-1.41, 4.22, 40.6], [-2.24, 2.8, 38.17], [-9.61, 4.19, 38.23], [-2.27, 5.61, 38.24], [-9.61, 1.42, 38.24], [-0.6, 5.61, 35.7], [-7.98, 1.39, 35.7], [-0.6, 2.8, 35.7], [-7.98, 4.2, 35.7], [-8.72, 2.81, 33.19], [-1.42, 1.43, 33.26], [-8.81, 5.61, 33.13], [-1.42, 4.19, 33.26], [-2.41, 2.77, 30.73], [-0.08, 4.29, 30.77], [-7.39, 2.8, 30.1], [-0.01, 1.36, 30.81], [-3.88, 5.62, 41.07], [-6.33, 4.2, 40.59], [-3.89, 2.8, 40.59], [-6.33, 1.41, 40.6], [-7.16, 5.61, 38.17], [-4.69, 1.38, 38.23], [-7.19, 2.8, 38.24], [-4.69, 4.23, 38.24], [-5.52, 2.8, 35.7], [-3.06, 4.2, 35.7], [-5.52, 5.61, 35.7], [-3.06, 1.39, 35.7], [-3.84, 0.01, 33.16], [-6.35, 4.24, 33.16], [-3.92, 2.82, 33.24], [-6.35, 1.37, 33.09], [-7.36, 5.6, 30.34], [-4.9, 1.4, 30.73], [-2.5, 5.59, 29.97], [-4.91, 4.18, 30.79]], "largest_force_eV_per_A": 0.052}, "notes_on_the_results": {"warnings": ["Alone, the slab of FeP₂ has states deep in its gap, as a face that isn't fully reconstructed does. Its bare levels, the dipole and the work may therefore be far from a real surface's, and so may the line-up where the crystals hardly bond."]}, "run_times": ["structure search with the learned potential PET-MAD and D3 (142 atoms): 318 s on 16 vCPUs (Intel Xeon).", "r²SCAN+rVV10 potentials and edges of a bulk crystal in our DFT code (6 atoms): 7 s on 16 vCPUs (AMD EPYC).", "HSE06 band edges of a bulk crystal in our DFT code (6 atoms): 6 s on 16 vCPUs (AMD EPYC).", "r²SCAN+rVV10 relaxation of a slab in our DFT code, 3 runs (40 to 142 atoms): 59 to 390 s each on 16 vCPUs (AMD EPYC).", "r²SCAN+rVV10 single point of a slab in our DFT code, 3 runs (40 to 142 atoms): 69 to 400 s each on 16 vCPUs (AMD EPYC)."]}